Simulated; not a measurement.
{"formula": "Fr4VS4", "space_group": "P4_2/nmc", "property": "magnetic ordering temperature, exchange couplings and magnons", "method": {"name": "r²SCAN+rVV10 fit to collinear orders' energies, with a classical Monte Carlo", "program": "The DFT code and UppASD 6.0.2", "known_error": "On insulators in our tests, it came within a quarter of the measured ordering temperature for 8 of 17, and was mostly too high."}, "notes": ["These values belong to the calculated collinear order, which may well not be the real one, and another order would have others.", "The couplings are from the energies of collinear orders, with the relaxed crystal held. 7 runs were made, in cells of up to 36 atoms. The k-meshes have 16 to 36 points.", "The Curie–Weiss temperature is much rougher than an ordering temperature, and can have the wrong sign where couplings compete.", "A coupling's neighbours are the number of such pairs that an atom of its first site has, on average.", "With the same couplings, quantum spins S would have mean-field and Curie–Weiss temperatures (S + 1)/S times as large as these classical ones.", "The values leave out spin–orbit coupling.", "The remaining notes are on the crystal's structure and ground state.", "Nearly all the compounds of Fr from which the hull is built are copies of like elements' compounds, so a missing competing phase is likelier than usual.", "r²SCAN+rVV10 can choose the wrong magnetic order, or give one to a crystal that really has none."], "caution": "The crystal's structure or ground state is in some doubt; see the notes after the results.", "values": {"curie_temperature_K": 6.3, "mean_field_temperature_K": 8.3, "curie_weiss_temperature_K": 8.3, "model_keeps_the_order": true, "magnon_bandwidth_meV": 9.2, "spin_wave_stiffness_meV_Å2": 40, "exchange_stiffness_pJ_per_m": 0.05, "mean_spins_with_what_they_induce_μB": {"V": 1.0}, "chief_couplings": [{"pair": "V–V", "distance_Å": 7.26, "neighbours": 2, "J_meV": -0.08}, {"pair": "V–V", "distance_Å": 7.72, "neighbours": 8, "J_meV": 0.29}]}, "structure": {"origin_choice": 2, "cell": {"a": 9.643, "c": 7.259}, "sites": [["Fr", "8g", 0.25, 0.0339, 0.6059], ["V", "2a", 0.75, 0.25, 0.75], ["S", "8g", 0.25, 0.5559, 0.0836]], "relaxed_in": "r²SCAN+rVV10", "starting_structure": "a guess, made by putting other elements into another crystal's structure, with its cell estimated from like compounds, by learned potentials and a fit to DFT's volumes"}, "ground_state": {"method": "r²SCAN+rVV10", "program": "dft", "energy_above_hull_meV_per_atom": 0, "magnetic_order": "ferromagnetic", "kind_of_order_is_decided_in_this_method": false}, "notes_on_the_results": {"notes": ["They are fitted to E = −Σ J e·e over pairs of unit vectors, so a positive J favours parallel spins. There are 2 couplings, out to 7.7 Å, which take in those of longer bonds. The fit misses the energies by 0.02 meV per spin, where those energies span 2.3 meV per spin.", "All of one atom's couplings add up to: V +2.16 meV.", "In the model this order is stable against every small turn, so no spiral, canting or other order lies lower.", "The magnons are from linear spin-wave theory without anisotropy. Their stiffness is the geometric mean of three principal values that run from 22 to 54 meV Å².", "The remaining notes are on the crystal's structure and ground state.", "The magnetic order is undecided, since the lowest states are too close to rank with confidence.", "The gap depends on the order: in r²SCAN+rVV10 and on the same k-points, another state, with opposed spins and no net moment, has a gap that is 0.18 eV wider.", "Calculated moments can open a gap as narrow as this crystal's in one that is really a metal, as r²SCAN's do in TaSe₂, though a real gap may also be wider."]}, "run_times": {"this_property": ["r²SCAN+rVV10 single point, 6 runs (spin-polarised): from 42 s (18 atoms, 36 k-points) to 4.9 min (36 atoms, 3×3×3 k-mesh) on 16 vCPUs, summing to 14 min.", "r²SCAN+rVV10 single point (36 atoms, 16 k-points, spin-polarised): 13 min on 32 vCPUs (Intel Xeon).", "r²SCAN+rVV10 single point, with its SCF unconverged (36 atoms, 16 k-points, spin-polarised): 18 min on 16 vCPUs (Intel Xeon).", "UppASD, classical Heisenberg Monte Carlo temperature scan with the model's ground state and spin waves (2 spins and 10 couplings per cell, supercells of some thousands of spins): 17 s on 16 vCPUs (AMD EPYC).", "Together these used 16 vCPU-hours."]}}